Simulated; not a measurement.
{"material": "amorphous Ge₁₆Te₈₄", "family": "chalcogenide glasses", "design": {"Ge": 16, "As": 0, "Sb": 0, "Si": 0, "Ga": 0, "chalcogens": {"Te": 100}}, "nominal_atomic_percent": {"Ge": 16, "Te": 84.0}, "method": "One small cell of this glass, which a learned potential quenched from the melt. r²SCAN-D3 in the DFT code relaxed the atoms without spin, in a cell whose volume the potential had set, and HSE06 was run on the result. A gap lies between a cell's highest filled and lowest empty levels at Γ. The gap without tail states leaves about four orbitals per hundred atoms out of each band. The formation energy is from the elements' crystals, with no correction. The quench is many orders of magnitude faster than any real melt's, and the glass has no hydrogen or pores, so a deposited film may be denser or lighter. This composition may crystallise or unmix when it is really melted. In tests r²SCAN-D3 lowered the potential's resting cells by 20 to 75 meV/atom, so the potential's structures are approximate.", "check_against_measurements": "None of these values has been checked against measurements.", "atoms_in_the_cell": {"Ge": 13, "Te": 68}, "shows_crystalline_order": false, "formation_energy_ev_per_atom": 0.078, "r2scan_gap_ev": 0.408, "r2scan_gap_without_tail_states_ev": 0.985, "hse06_gap_ev": 0.613, "hse06_gap_without_tail_states_ev": 1.334, "relaxation": {"converged": true, "steps": 25, "energy_change_ev": -3.908, "largest_force_left_ev_per_angstrom": 0.036}, "structure_from_the_learned_potential": {"cubic_cell_side_angstrom": 14.3, "positions_angstrom": {"Ge": [[4.954, 10.619, 11.67], [4.922, 7.221, 12.064], [3.828, 0.75, 11.175], [12.634, 11.618, 10.36], [11.502, 0.982, 9.368], [9.892, 4.385, 9.182], [1.366, 8.718, 4.379], [2.596, 0.879, 5.335], [7.801, 9.511, 3.735], [1.95, 4.703, 10.217], [12.551, 10.962, 0.044], [9.048, 6.472, 5.178], [1.786, 7.991, 6.733]], "Te": [[6.665, 1.002, 5.35], [9.875, 3.982, 5.309], [4.624, 2.922, 12.43], [12.961, 6.29, 5.458], [10.063, 11.534, 10.892], [4.256, 1.269, 7.327], [11.789, 5.216, 2.559], [4.408, 7.01, 2.915], [13.064, 10.718, 7.899], [11.068, 13.066, 13.797], [0.702, 2.924, 11.745], [8.832, 3.549, 11.441], [12.384, 0.787, 0.845], [1.584, 6.583, 2.839], [3.593, 9.819, 3.624], [11.007, 14.197, 7.004], [8.224, 3.353, 7.442], [5.646, 0.015, 1.475], [2.717, 13.489, 12.939], [7.551, 1.51, 0.106], [9.265, 10.603, 8.403], [13.654, 10.386, 4.013], [9.471, 0.907, 11.031], [11.92, 5.957, 12.541], [8.488, 13.133, 7.447], [0.088, 0.568, 6.016], [10.05, 7.015, 9.019], [9.66, 7.337, 11.736], [11.254, 0.6, 3.367], [8.929, 13.391, 2.946], [8.183, 7.088, 2.811], [6.951, 6.722, 6.726], [3.39, 5.937, 6.81], [13.517, 14.068, 10.553], [13.728, 10.077, 12.175], [13.118, 7.431, 1.547], [6.819, 6.235, 13.666], [6.492, 9.367, 6.028], [4.621, 4.637, 10.247], [4.035, 9.279, 13.691], [1.968, 6.562, 13.508], [5.622, 12.548, 5.341], [10.518, 4.417, 0.157], [0.542, 4.221, 14.163], [5.913, 14.058, 9.984], [1.177, 11.911, 7.26], [6.404, 10.623, 1.813], [3.057, 9.904, 7.974], [5.789, 3.168, 3.704], [3.22, 12.992, 3.997], [1.089, 7.069, 10.876], [13.914, 2.712, 4.263], [8.308, 10.594, 14.123], [13.933, 7.19, 8.033], [12.298, 3.419, 8.857], [4.886, 4.96, 0.891], [9.869, 11.062, 4.168], [6.144, 8.79, 10.278], [2.134, 1.179, 9.231], [3.212, 1.128, 0.794], [2.431, 2.994, 3.823], [10.965, 8.241, 5.596], [1.293, 4.325, 7.671], [10.864, 9.107, 0.854], [6.704, 12.503, 12.235], [0.228, 11.555, 1.688], [2.765, 11.591, 10.644], [8.263, 3.21, 2.18]]}}, "structure_relaxed_by_dft": {"cubic_cell_side_angstrom": 14.3, "positions_angstrom": {"Ge": [[4.517, 10.25, 11.504], [4.964, 7.214, 12.803], [3.775, 0.475, 10.929], [12.267, 11.937, 10.483], [11.126, 1.113, 9.519], [9.92, 4.568, 9.086], [1.701, 9.12, 4.628], [2.431, 0.912, 5.405], [8.359, 9.654, 3.799], [2.059, 4.812, 10.126], [12.227, 10.704, 14.176], [9.247, 6.375, 5.178], [1.908, 8.498, 7.026]], "Te": [[6.58, 1.074, 5.459], [9.754, 3.806, 5.209], [5.077, 2.499, 12.053], [13.542, 5.917, 6.265], [9.76, 11.768, 11.194], [4.116, 1.535, 7.372], [11.685, 5.505, 2.466], [4.66, 7.211, 2.812], [12.354, 11.331, 7.929], [10.69, 12.823, 14.157], [0.985, 2.968, 11.626], [9.032, 3.986, 11.451], [12.279, 0.616, 0.334], [1.733, 7.027, 3.028], [4.242, 9.652, 4.592], [10.705, 0.258, 7.066], [8.114, 3.582, 7.382], [4.814, 13.837, 1.53], [2.337, 13.355, 12.637], [6.814, 0.376, 14.122], [9.165, 10.627, 8.728], [0.075, 11.103, 3.979], [8.79, 1.302, 10.71], [12.353, 6.262, 12.568], [8.465, 13.048, 7.489], [14.234, 0.654, 6.188], [10.319, 7.148, 9.037], [9.781, 7.34, 11.724], [11.907, 0.539, 3.201], [9.549, 13.555, 3.44], [8.415, 7.197, 2.813], [7.133, 6.694, 6.69], [3.42, 6.351, 6.821], [13.132, 0.047, 10.835], [13.567, 10.207, 11.983], [13.318, 7.624, 1.912], [6.605, 5.517, 13.931], [7.447, 9.428, 6.233], [4.666, 4.388, 10.069], [4.331, 9.489, 14.007], [2.358, 6.68, 13.509], [5.758, 12.765, 5.094], [11.202, 4.406, 14.19], [0.464, 4.598, 13.896], [5.457, 13.481, 9.389], [0.554, 12.33, 7.263], [6.972, 11.077, 2.125], [3.674, 10.345, 7.765], [5.898, 2.861, 3.26], [3.064, 12.907, 4.328], [1.276, 7.223, 10.813], [13.888, 3.446, 4.333], [7.967, 9.709, 14.213], [14.027, 7.963, 8.354], [12.187, 3.364, 8.79], [4.497, 4.758, 1.199], [10.589, 10.988, 4.082], [5.468, 8.064, 10.419], [1.947, 1.158, 9.232], [2.61, 0.777, 0.489], [2.277, 3.027, 3.844], [11.352, 7.838, 5.608], [1.577, 4.446, 7.518], [10.546, 8.81, 0.584], [6.345, 12.134, 11.643], [0.228, 10.702, 1.182], [2.389, 11.041, 10.201], [7.973, 2.342, 1.593]]}}, "run_times": ["a learned potential's quench at 0.5 K/ps in LAMMPS, 4 melts to a run, 4 runs (400 atoms): 5,441 to 5,759 s each on 4 vCPUs (AMD EPYC).", "a learned potential's quench of 6 small cells in LAMMPS (81 atoms): 157 s on 4 vCPUs (AMD EPYC).", "r²SCAN-D3 relaxation, 6 runs (81 atoms): 146 to 478 s each on 16 vCPUs (AMD EPYC, Intel Xeon).", "r²SCAN-D3 single point, 6 runs (81 atoms): 10 to 16 s each on 16 vCPUs (AMD EPYC, Intel Xeon).", "HSE06 single point, 6 runs (81 atoms): 30 to 49 s each on 16 vCPUs (AMD EPYC, Intel Xeon)."]}